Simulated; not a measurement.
{"material": "Fddd RuAl₂(111) on R-3m AgInO₂(01-12)", "family": "junctions of semiconductors and insulators", "design": {"substrate": "AgInO2", "film": "RuAl2", "fit": 1}, "method": "One abrupt interface between two stoichiometric slabs in vacuum, at 0 K, with the film strained to the substrate. Indices are on the axes of each space group's standard setting. Each crystal was relaxed beforehand in r²SCAN+rVV10 in VASP. The learned potential PET-MAD ranked its faces and endings, and with D3 chose the arrangement, and but for magnetic metals and some other magnets set the film's thinning and inner displacements and each slab's far face, which DFT holds as they are. r²SCAN+rVV10 in our DFT code (PAW, 480 eV, dipole correction) relaxed up to 6 Å on each side of the interface, and the same atoms of each slab alone, for up to three pairs of endings. The values are those of the pair with the highest work of separation less the cost of its two cuts, which is the potential's less what the bare slabs gain in DFT. Band edges are those of the unstrained bulk crystals in HSE06, plus any spin–orbit shift from r²SCAN in VASP, lined up by the atoms' potentials in each slab's middle, and followed to the interface along any field there.", "check_against_measurements": {"summary": "The valence offsets were compared with published measurements on 103 pairs, whatever face was measured, and the conduction offsets on 40, many of them derived from measured gaps. They were 0.91 and 0.93 eV off (root mean square). Half of the valence offsets were within 0.38 eV, but 19 missed by over 1 eV, and the worst by 3.9 eV. Sorted afterwards, those with a face that is said to be made neutral by a partly filled plane, or with a warning of a field, did no better than predicting no change, and those with a gap of over 6 eV were about 1.2 eV off. The work and the dipole are unchecked. About a fifth of the library was added after this comparison: most of its magnets, ordered alloys and semimetals, every crystal of over 24 atoms, and those with Pr, Nd or a noble gas.", "properties": {"valence offset": {"bar": "missed, with a mean error in a change of 0.92 eV, against a bar of 0.35 and 1.76 for predicting no change", "least_change_taken_as_resolved": "0.95 eV"}, "conduction offset": {"bar": "missed, with a mean error in a change of 0.70 eV, against a bar of 0.35 and 1.42 for predicting no change", "least_change_taken_as_resolved": "0.95 eV"}}}, "known_limit": "Our DFT code often warns that a k-mesh, which is shifted off Γ, lacks the crystal's symmetry. For 107 bulk crystals with that warning, the HSE06 gaps were within 0.1 eV of VASP's. Its effect on the slabs is untested.", "warnings": ["Nothing tests how far the two crystals would react in time, or whether this interface could be grown. Other faces, endings or oxygen contents can give very different values."], "caution": "Some of these results are doubtful; see the notes after them.", "substrate": {"formula": "AgInO2", "space_group": "R-3m", "lattice_lengths_A": [3.275, 3.275, 18.912], "face": "(01-12)", "cells_in_the_ending": 1, "outer_planes_before_relaxing": "O, AgIn at 0.6 Å, O at 1.2 Å, O at 2.7 Å", "on_the_relaxed_bare_face": "each element's outermost atom lies at a depth of 0.0 Å for O, 0.6 Å for In and 0.7 Å for Ag", "hse06_gap_eV": 1.62, "r2scan_rvv10_gap_without_spin_orbit_coupling_eV": 0.7, "spin_orbit_coupling_included": true, "bare_ionisation_energy_eV": 6.28, "bare_electron_affinity_eV": 4.66}, "film": {"formula": "RuAl2", "space_group": "Fddd", "lattice_lengths_A": [4.699, 7.963, 8.772], "face": "(111)", "cells_in_the_ending": 1, "outer_planes_before_relaxing": "Al, RuAl at 1.1 Å, RuAl at 2.3 Å", "on_the_relaxed_bare_face": "each element's outermost atom lies at a depth of 0.0 Å for Al and 1.1 Å for Ru", "note": "The lattice lengths are the unstrained crystal's, and the bare levels the strained film's.", "hse06_gap_eV": 0.59, "r2scan_rvv10_gap_without_spin_orbit_coupling_eV": 0.18, "spin_orbit_coupling_included": true, "bare_ionisation_energy_eV": 3.95, "bare_electron_affinity_eV": 3.36}, "fit": "3 cells of RuAl₂(111) on 3 of AgInO₂(01-12), with [2-1-1] along [20-2-1], in 64.7 Å² and 216 atoms; the film is strained by −0.7% and −2.8% in the plane and +1.1% along its normal", "values": {"valence_offset_eV": 1.91, "conduction_offset_eV": 0.89, "work_of_separation_J_per_m2": 2.1, "shortest_distance_across_A": 1.77, "interface_dipole_eV": -0.42, "alignment": "a broken gap (type III), with the lower conduction edge in AgInO₂ and the higher valence edge in RuAl₂"}, "standard_errors": {"valence_offset_eV": 0.2, "conduction_offset_eV": 0.2, "interface_dipole_eV": 0.2}, "definitions": {"valence_offset_eV": "The film's valence edge less the substrate's.", "conduction_offset_eV": "The film's conduction edge less the substrate's.", "work_of_separation_J_per_m2": "The energy to part the interface into two relaxed slabs, with the film still strained.", "shortest_distance_across_A": "The shortest distance between an atom of the substrate and one of the film.", "interface_dipole_eV": "How far joining raises the film's levels against the substrate's, from where a common vacuum level puts them.", "standard_errors": "Rough allowances for tied endings, a field in a slab, charge in r²SCAN's bands or a semimetal's gap on the k-mesh. They aren't statistical, and leave out the method's own error."}, "search": ["the learned potential PET-MAD, with D3's dispersion, relaxed 32 placings, and has a work of separation of 2.21 J/m² for this one", "AgInO₂ ends, before relaxing and in one cell of its face, in O, AgIn at 0.6 Å, O at 1.2 Å, O at 2.7 Å", "RuAl₂ ends, before relaxing and in one cell of its face, in Al, RuAl at 1.1 Å, RuAl at 2.3 Å"], "other_endings": [], "bonding": "shortest distance across 1.77 Å (Al–O, the film's atom first); contacts within 1.17 times their covalent radii and 0.7 Å of both atoms' shortest: Al–O 4.6 per nm² at 1.77–1.82 Å, Al–Ag 7.7 per nm² at 2.54–2.75 Å, Ru–Ag 6.2 per nm² at 2.81–3.16 Å, Al–In 1.5 per nm² at 3.02 Å, Ru–In 1.5 per nm² at 3.12 Å", "structure": {"cell_A": [[3.275, 6.582, 0.0], [-6.551, 6.582, 0.0], [0.0, 0.0, 60.48]], "symbols": "O Ag In O O Ag In O O Ag In O O Ag In O O Ag In O O Ag In O O Ag In O O Ag In O O Ag In O O Ag In O O Ag In O O Ag In O O Ag In O O Ag In O O Ag In O O Ag In O O Ag In O O Ag In O O Ag In O O Ag In O O Ag In O O Ag In O O Ag In O O Ag In O O Ag In O O Ag In O O Ag In O Al Al Ru Ru Al Al Al Al Ru Ru Al Al Al Al Ru Ru Al Al Al Al Ru Ru Al Al Al Al Ru Ru Al Al Al Al Ru Ru Al Al Al Al Ru Ru Al Al Al Al Ru Ru Al Al Al Al Ru Ru Al Al Al Al Ru Ru Al Al Al Al Ru Ru Al Al Al Al Ru Ru Al Al Al Al Ru Ru Al Al Al Al Ru Ru Al Al Al Al Ru Ru Al Al Al Al Ru Ru Al Al Al Al Ru Ru Al Al Al Al Ru Ru Al Al", "substrate_atoms": 108, "positions_from_the_learned_potential_A": [[-3.28, 8.63, 7.17], [-3.27, 6.66, 7.86], [-1.64, 9.75, 7.81], [-3.28, 11.18, 8.27], [-1.64, 9.46, 9.94], [-1.64, 7.47, 10.53], [-3.28, 10.78, 10.44], [-4.91, 5.47, 11.06], [-3.28, 10.26, 12.57], [-3.28, 8.27, 13.17], [-4.91, 4.98, 13.17], [-3.28, 12.87, 13.77], [-1.64, 11.08, 15.29], [-1.64, 9.09, 15.89], [-3.28, 12.38, 15.89], [-1.64, 7.1, 16.48], [-3.28, 11.89, 18.01], [-3.28, 9.9, 18.6], [-1.64, 6.61, 18.6], [-3.28, 7.92, 19.2], [-4.91, 6.12, 20.72], [-1.64, 10.72, 21.32], [-3.28, 7.43, 21.32], [-1.64, 8.73, 21.92], [-3.28, 6.94, 23.44], [-3.28, 11.53, 24.04], [-1.64, 8.24, 24.04], [-3.28, 9.55, 24.63], [-1.67, 7.75, 26.15], [-4.92, 5.76, 26.54], [-3.31, 9.04, 26.76], [-1.64, 10.38, 27.17], [-3.18, 8.56, 28.9], [-3.06, 6.69, 30.1], [-1.68, 10.06, 29.21], [-3.1, 11.19, 30.27], [-0.0, 2.05, 7.17], [0.0, 0.08, 7.86], [-4.91, 9.75, 7.81], [-0.0, 4.59, 8.27], [-4.91, 9.46, 9.94], [-4.91, 7.47, 10.53], [0.0, 4.2, 10.44], [1.64, 5.47, 11.06], [0.0, 3.68, 12.57], [0.0, 1.69, 13.17], [1.64, 4.98, 13.17], [0.0, 6.29, 13.77], [1.64, 4.49, 15.29], [-4.91, 9.09, 15.89], [0.0, 5.8, 15.89], [-4.91, 7.1, 16.48], [0.0, 5.31, 18.01], [0.0, 3.32, 18.6], [-4.91, 6.61, 18.6], [0.0, 1.33, 19.2], [1.64, 6.12, 20.72], [1.64, 4.14, 21.32], [0.0, 0.85, 21.32], [-4.91, 8.73, 21.92], [0.0, 0.36, 23.44], [0.0, 4.95, 24.04], [-4.91, 8.24, 24.04], [0.0, 2.96, 24.63], [-4.92, 7.77, 26.15], [1.62, 5.66, 26.78], [0.02, 2.42, 26.82], [1.63, 3.69, 27.58], [-0.07, 1.9, 29.03], [2.5, 6.95, 30.76], [-4.88, 9.68, 29.75], [-0.06, 4.67, 29.95], [-0.0, 8.63, 7.17], [0.0, 6.66, 7.86], [-1.64, 3.17, 7.81], [-3.28, 4.59, 8.27], [-1.64, 2.88, 9.94], [1.64, 7.47, 10.53], [-3.28, 4.2, 10.44], [-1.64, 5.47, 11.06], [-3.28, 3.68, 12.57], [0.0, 8.27, 13.17], [-1.64, 4.98, 13.17], [-3.28, 6.29, 13.77], [-1.64, 4.49, 15.29], [-1.64, 2.51, 15.89], [-3.28, 5.8, 15.89], [1.64, 7.1, 16.48], [-3.28, 5.31, 18.01], [-3.28, 3.32, 18.6], [1.64, 6.61, 18.6], [0.0, 7.92, 19.2], [-1.64, 6.12, 20.72], [-1.64, 4.14, 21.32], [0.0, 7.43, 21.32], [-1.64, 2.15, 21.92], [0.0, 6.94, 23.44], [-3.28, 4.95, 24.04], [-1.64, 1.66, 24.04], [0.0, 9.55, 24.63], [1.67, 7.69, 26.16], [-1.63, 5.74, 26.66], [0.02, 8.99, 26.68], [-1.63, 3.77, 27.29], [-0.04, 8.69, 28.75], [-0.28, 7.13, 30.22], [-1.61, 3.32, 29.36], [-3.31, 4.05, 30.54], [-0.99, 2.73, 53.31], [-0.66, 9.94, 52.69], [-1.91, 4.8, 52.24], [0.49, 3.05, 51.25], [-2.02, 2.5, 51.01], [-0.55, 5.1, 50.16], [1.33, 6.79, 49.75], [-0.59, 2.79, 48.86], [0.24, 8.79, 48.52], [-1.66, 4.83, 47.62], [0.26, 6.44, 47.32], [-1.63, 2.45, 46.41], [0.24, 4.14, 46.04], [-2.75, 4.54, 45.13], [0.26, 1.76, 44.84], [0.55, 8.77, 43.9], [-0.81, 3.8, 43.61], [0.57, 6.39, 42.7], [-0.82, 1.5, 42.33], [0.55, 4.09, 41.42], [-1.9, 3.51, 41.12], [0.57, 1.74, 40.19], [1.4, 7.74, 39.89], [-0.49, 3.75, 38.99], [-2.98, 3.25, 38.61], [-0.52, 1.46, 37.7], [0.31, 7.45, 37.41], [-1.6, 3.49, 36.52], [0.35, 5.11, 36.14], [1.69, 7.65, 35.28], [0.3, 2.78, 34.94], [-2.63, 3.21, 34.06], [-0.75, 4.82, 33.82], [0.61, 7.45, 32.86], [-0.7, 2.4, 32.52], [-0.36, 9.39, 31.77], [-2.09, 7.12, 53.31], [-5.03, 7.74, 52.69], [-3.01, 9.19, 52.24], [-0.6, 7.44, 51.25], [-3.11, 6.89, 51.01], [-1.64, 9.48, 50.16], [-3.04, 4.59, 49.75], [-1.68, 7.18, 48.86], [-4.13, 6.6, 48.52], [-2.75, 9.21, 47.62], [-4.11, 4.24, 47.32], [-2.73, 6.84, 46.41], [-0.85, 8.53, 46.04], [-3.85, 8.93, 45.13], [-0.83, 6.15, 44.84], [-3.82, 6.57, 43.9], [-1.9, 8.19, 43.61], [-3.79, 4.2, 42.7], [-1.92, 5.89, 42.33], [-0.55, 8.48, 41.42], [-2.99, 7.9, 41.12], [-0.52, 6.13, 40.19], [-2.97, 5.55, 39.89], [-1.59, 8.14, 38.99], [-4.08, 7.64, 38.61], [-1.61, 5.84, 37.7], [-4.06, 5.26, 37.41], [-2.69, 7.88, 36.51], [-0.78, 9.51, 36.17], [-2.71, 5.51, 35.27], [-0.82, 7.19, 34.91], [-3.71, 7.6, 33.99], [-1.82, 9.24, 33.74], [-3.77, 5.32, 32.81], [-1.76, 6.77, 32.42], [-4.86, 7.4, 31.74], [-3.18, 11.51, 53.31], [0.43, 5.55, 52.69], [2.45, 7.0, 52.24], [-4.97, 5.25, 51.25], [-4.2, 11.27, 51.01], [-6.0, 7.29, 50.16], [-4.13, 8.98, 49.75], [-2.77, 11.56, 48.86], [1.33, 4.4, 48.52], [2.71, 7.02, 47.62], [-5.2, 8.63, 47.32], [-3.82, 11.23, 46.41], [-5.22, 6.33, 46.04], [1.61, 6.73, 45.13], [-1.92, 10.54, 44.84], [1.64, 4.38, 43.9], [-2.99, 12.57, 43.61], [-4.89, 8.59, 42.7], [-3.01, 10.28, 42.33], [-4.91, 6.29, 41.42], [2.47, 5.7, 41.12], [-1.61, 10.52, 40.19], [-4.06, 9.93, 39.89], [-2.68, 12.53, 38.99], [1.38, 5.44, 38.61], [-2.71, 10.23, 37.7], [1.4, 3.06, 37.41], [2.79, 5.67, 36.51], [-5.12, 7.28, 36.16], [-3.77, 9.88, 35.27], [-1.93, 11.57, 34.8], [1.78, 5.36, 33.89], [-6.21, 7.03, 33.77], [-4.9, 9.66, 32.84], [-2.89, 11.08, 32.07], [0.38, 5.0, 31.63]], "relaxed_positions_A": [[-3.28, 8.63, 7.17], [-3.27, 6.66, 7.86], [-1.64, 9.75, 7.81], [-3.28, 11.18, 8.27], [-1.64, 9.46, 9.94], [-1.64, 7.47, 10.53], [-3.28, 10.78, 10.44], [-4.91, 5.47, 11.06], [-3.28, 10.26, 12.57], [-3.28, 8.27, 13.17], [-4.91, 4.98, 13.17], [-3.28, 12.87, 13.77], [-1.64, 11.08, 15.29], [-1.64, 9.09, 15.89], [-3.28, 12.38, 15.89], [-1.64, 7.1, 16.48], [-3.28, 11.89, 18.01], [-3.28, 9.9, 18.6], [-1.64, 6.61, 18.6], [-3.28, 7.92, 19.2], [-4.91, 6.12, 20.72], [-1.64, 10.72, 21.32], [-3.28, 7.43, 21.32], [-1.64, 8.73, 21.92], [-3.28, 6.94, 23.44], [-3.28, 11.53, 24.04], [-1.64, 8.24, 24.04], [-3.28, 9.55, 24.63], [-1.66, 7.75, 26.14], [-4.93, 5.76, 26.56], [-3.31, 9.04, 26.76], [-1.65, 10.4, 27.18], [-3.17, 8.55, 28.89], [-3.07, 6.67, 30.12], [-1.69, 10.06, 29.23], [-3.13, 11.14, 30.29], [-0.0, 2.05, 7.17], [0.0, 0.08, 7.86], [-4.91, 9.75, 7.81], [0.0, 4.59, 8.27], [-4.91, 9.46, 9.94], [-4.91, 7.47, 10.53], [0.0, 4.2, 10.44], [1.64, 5.47, 11.06], [0.0, 3.68, 12.57], [0.0, 1.69, 13.17], [1.64, 4.98, 13.17], [0.0, 6.29, 13.77], [1.64, 4.49, 15.29], [-4.91, 9.09, 15.89], [0.0, 5.8, 15.89], [-4.91, 7.1, 16.48], [0.0, 5.31, 18.01], [0.0, 3.32, 18.6], [-4.91, 6.61, 18.6], [0.0, 1.33, 19.2], [1.64, 6.12, 20.72], [1.64, 4.14, 21.32], [0.0, 0.85, 21.32], [-4.91, 8.73, 21.92], [0.0, 0.36, 23.44], [0.0, 4.95, 24.04], [-4.91, 8.24, 24.04], [0.0, 2.96, 24.63], [-4.92, 7.77, 26.14], [1.63, 5.67, 26.77], [0.02, 2.42, 26.82], [1.64, 3.7, 27.53], [-0.07, 1.91, 28.98], [2.55, 6.95, 30.81], [-4.88, 9.67, 29.73], [-0.04, 4.6, 30.0], [-0.0, 8.63, 7.17], [0.0, 6.66, 7.86], [-1.64, 3.17, 7.81], [-3.28, 4.59, 8.27], [-1.64, 2.88, 9.94], [1.64, 7.47, 10.53], [-3.28, 4.2, 10.44], [-1.64, 5.47, 11.06], [-3.28, 3.68, 12.57], [0.0, 8.27, 13.17], [-1.64, 4.98, 13.17], [-3.28, 6.29, 13.77], [-1.64, 4.49, 15.29], [-1.64, 2.51, 15.89], [-3.28, 5.8, 15.89], [1.64, 7.1, 16.48], [-3.28, 5.31, 18.01], [-3.28, 3.32, 18.6], [1.64, 6.61, 18.6], [0.0, 7.92, 19.2], [-1.64, 6.12, 20.72], [-1.64, 4.14, 21.32], [0.0, 7.43, 21.32], [-1.64, 2.15, 21.92], [0.0, 6.94, 23.44], [-3.28, 4.95, 24.04], [-1.64, 1.66, 24.04], [0.0, 9.55, 24.63], [1.66, 7.7, 26.15], [-1.62, 5.75, 26.65], [0.02, 9.01, 26.68], [-1.63, 3.78, 27.29], [-0.05, 8.72, 28.75], [-0.24, 7.1, 30.2], [-1.61, 3.32, 29.36], [-3.31, 4.05, 30.56], [-1.01, 2.74, 53.35], [-0.68, 9.94, 52.74], [-1.93, 4.81, 52.28], [0.47, 3.06, 51.29], [-2.04, 2.5, 51.06], [-0.56, 5.1, 50.2], [1.31, 6.8, 49.79], [-0.6, 2.8, 48.91], [0.22, 8.8, 48.56], [-1.68, 4.83, 47.66], [0.24, 6.44, 47.36], [-1.65, 2.46, 46.46], [0.22, 4.15, 46.08], [-2.77, 4.55, 45.17], [0.24, 1.77, 44.88], [0.53, 8.78, 43.94], [-0.82, 3.81, 43.65], [0.56, 6.4, 42.74], [-0.84, 1.51, 42.37], [0.53, 4.1, 41.46], [-1.92, 3.52, 41.17], [0.55, 1.75, 40.23], [1.38, 7.75, 39.94], [-0.51, 3.76, 39.03], [-3.0, 3.26, 38.66], [-0.54, 1.46, 37.75], [0.29, 7.46, 37.45], [-1.61, 3.51, 36.55], [0.34, 5.13, 36.18], [1.69, 7.66, 35.31], [0.29, 2.8, 34.97], [-2.63, 3.22, 34.1], [-0.75, 4.85, 33.84], [0.61, 7.46, 32.85], [-0.7, 2.44, 32.56], [-0.35, 9.4, 31.79], [-2.1, 7.13, 53.35], [-5.05, 7.75, 52.74], [-3.02, 9.2, 52.28], [-0.62, 7.45, 51.29], [-3.13, 6.89, 51.06], [-1.66, 9.49, 50.2], [-3.06, 4.6, 49.79], [-1.7, 7.18, 48.91], [-4.14, 6.6, 48.56], [-2.77, 9.22, 47.66], [-4.12, 4.25, 47.36], [-2.74, 6.85, 46.46], [-0.87, 8.53, 46.08], [-3.86, 8.94, 45.17], [-0.85, 6.16, 44.88], [-3.84, 6.58, 43.94], [-1.92, 8.19, 43.65], [-3.81, 4.21, 42.74], [-1.94, 5.9, 42.37], [-0.57, 8.49, 41.46], [-3.01, 7.91, 41.17], [-0.54, 6.14, 40.23], [-2.98, 5.55, 39.94], [-1.6, 8.15, 39.03], [-4.09, 7.64, 38.66], [-1.63, 5.85, 37.75], [-4.08, 5.27, 37.45], [-2.7, 7.9, 36.53], [-0.79, 9.53, 36.21], [-2.7, 5.52, 35.31], [-0.82, 7.22, 34.95], [-3.71, 7.62, 34.04], [-1.83, 9.27, 33.75], [-3.75, 5.33, 32.77], [-1.75, 6.81, 32.47], [-4.84, 7.44, 31.76], [-3.2, 11.52, 53.35], [0.41, 5.56, 52.74], [2.44, 7.0, 52.28], [-4.99, 5.26, 51.29], [-4.22, 11.28, 51.06], [-6.02, 7.3, 50.2], [-4.15, 8.99, 49.79], [-2.79, 11.57, 48.91], [1.31, 4.41, 48.56], [2.69, 7.03, 47.66], [-5.22, 8.64, 47.36], [-3.84, 11.23, 46.46], [-5.23, 6.34, 46.08], [1.59, 6.74, 45.17], [-1.94, 10.54, 44.88], [1.62, 4.39, 43.94], [-3.01, 12.58, 43.65], [-4.9, 8.59, 42.74], [-3.03, 10.28, 42.37], [-4.93, 6.3, 41.46], [2.45, 5.71, 41.17], [-1.63, 10.52, 40.23], [-4.08, 9.94, 39.94], [-2.7, 12.54, 39.03], [1.36, 5.45, 38.66], [-2.72, 10.24, 37.75], [1.38, 3.07, 37.45], [2.78, 5.69, 36.53], [-5.14, 7.3, 36.2], [-3.78, 9.9, 35.31], [-1.93, 11.61, 34.82], [1.78, 5.36, 33.93], [-6.22, 7.05, 33.78], [-4.89, 9.68, 32.86], [-2.9, 11.09, 32.1], [0.38, 5.02, 31.67]], "largest_force_eV_per_A": 0.022}, "notes_on_the_results": {"warnings": ["Alone, the slab of RuAl₂ has states deep in its gap, as a face that isn't fully reconstructed does. Its bare levels, the dipole and the work may therefore be far from a real surface's, and so may the line-up where the crystals hardly bond.", "In r²SCAN's narrower gaps the two crystals' bands overlap, so charge that passes between them may make the offsets too small.", "The joined cell has rearranged, moving an atom of Ag in AgInO₂ by 1.6 Å, and another search could end elsewhere."]}, "run_times": ["structure search with the learned potential PET-MAD and D3 (216 atoms): 389 s on 16 vCPUs (AMD EPYC).", "r²SCAN+rVV10 potentials and edges of a bulk crystal in our DFT code, 2 runs (4 to 6 atoms): 6 to 7 s each on 16 vCPUs (AMD EPYC, Intel Xeon).", "HSE06 band edges of a bulk crystal in our DFT code, 2 runs (4 to 6 atoms): 6 to 12 s each on 16 vCPUs (AMD EPYC, Intel Xeon).", "r²SCAN+rVV10 relaxation of a slab in our DFT code, 3 runs (108 to 216 atoms): 65 to 681 s each on 16 vCPUs (AMD EPYC, Intel Xeon).", "r²SCAN+rVV10 single point of a slab in our DFT code (216 atoms): 350 s on 60 vCPUs (Intel Xeon).", "r²SCAN+rVV10 single point of a slab in our DFT code, 2 runs (108 atoms): 80 to 273 s each on 16 vCPUs (AMD EPYC, Intel Xeon)."]}